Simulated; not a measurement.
{"property": "structure and energy of a dislocation's core", "host": "SiC", "host_structure": "zinc-blende", "dislocation": "Frank partial of interstitial type", "burgers_vector": "1/3⟨111⟩, 2.52 Å long", "line": "⟨110⟩", "fault_plane": "{111}", "form": "Si core: 5/7 ring, with every atom fourfold; C core: another bonding, which relaxed from the start '5/7 ring, with every atom fourfold' (rings as seen along the line)", "series": "The Frank partial of interstitial type by host and by form, and the dislocations of 3C-SiC.", "cell": "A periodic cell of 312 atoms, 6.2 Å long along the line, has two straight dislocations of opposite sign, joined by a ribbon of extrinsic stacking fault. Each lies 15 Å from the nearest other, and the cell was strained to cancel its mean stress, except along the line. The two cores are chemically unlike.", "method": "Plane-wave PAW DFT, at 0 K, with no vibrations or spin–orbit coupling. Every run has a cutoff of 330 eV (the middle of its fade, and below the program's default for many elements) and Gaussian smearing of 0.01 eV. r²SCAN relaxed the structures, at its own lattice. The values in HSE06 and a dielectric-dependent r²SCAN hybrid (15.3% exact exchange, which is 1/ε∞ in r²SCAN) are single points on those. Each supercell's energy follows the DFT code's search for lower electronic states, magnetic ones included. Forces are under 0.005 eV/Å on a 1×1×2 k-mesh that is shifted by a quarter step. The final energies and bands are on Γ-centred meshes, of 1×1×6 in r²SCAN, and 1×1×4 in HSE06 and the dielectric-dependent r²SCAN hybrid.", "search": "Classical potentials, fitted to other crystals of this sort or to this one, relaxed 7854 starts from elasticity, some after heating. DFT relaxed 3 of their low or well-known forms. The learned potential PET-MAD then relaxed 480 random leaps from the lowest, and DFT relaxed 2 of its other forms. Only neutral, stoichiometric cells of this period were tried.", "definition": "Energies are for each Å of one dislocation, as the mean of the two. The excess is over the same atoms in the perfect crystal, and depends on this cell. The core's energy is that less the array's anisotropic elastic energy and the fault's, such that a lone dipole of width d along x has 2 E_core + 2 K ln(d/b) + γd. So it depends on the choice of b as the core's radius. The excess volume is the cell's over the crystal's for the same atoms, at the crystal's length along the line. Forms are compared by the core's energy, with r²SCAN's elastic and fault energies in every method.", "known_errors": "This kind of calculation missed its check against measurements. Only 4 of 11 HSE06 level depths were within a factor of 1.5 (median error 61%), and those of partials in CdTe, ZnSe and GaN, which charge each other in these cells, were 680–850% too deep. r²SCAN matched 9 of 11 imaged forms, no better than guessing, missing AlN's edge and GaN's mixed core. Two spacings in CdTe were 1% and 11% too wide. Energies and bond lengths are unchecked. For the lowest forms of 12 partials and Lomer dislocations, a cell with 1.8 times the atoms changed the core's energy by 0.005 eV/Å (2%) on average, and the array's HSE06 gap by 0.05 eV (5%). Split and metallic cores can change several times as much. In 19 random cases, twice as many leaps from another seed found a lower form twice, by up to 0.015 eV/Å (4%), and once missed the first search's, by 0.07 eV/Å (12%). In 58 tests of r²SCAN, PBEsol and RPBE on small cells, these settings gave forces within 0.5% of those at 600 eV with the default cores.", "doubts": ["Some of these results are doubtful; see the notes after them."], "excess_energy_eV_per_ang": {"r²SCAN": 2.699, "HSE06": 2.7, "dielectric-dependent r²SCAN hybrid": 2.791}, "agreement": "They span 0.092 eV/Å, or 3% of their mean size.", "in_r²SCAN": {"core_energy_eV_per_ang": 2.222, "elastic_energy_eV_per_ang": 0.478, "prefactor_K_eV_per_ang": 0.79, "fault_energy_mJ_per_m2": -2, "excess_volume_ang3_per_ang": 1.5, "crystal": {"lattice_ang": {"a": 4.356}, "stiffness_GPa": {"C11": 413, "C12": 134, "C44": 260}}}, "forms": {"energy_over_r²SCAN's_lowest_form_eV_per_ang": {"Si core: 5/7 ring, with every atom fourfold; C core: a bonding that the learned potential proposed (rings as seen along the line)": {"r²SCAN": 0.0, "HSE06": 0.0, "dielectric-dependent r²SCAN hybrid": 0.0}, "Si core: 5/7 ring, with every atom fourfold; C core: a bonding that a classical potential proposed (rings as seen along the line)": {"r²SCAN": 0.035, "HSE06": 0.023, "dielectric-dependent r²SCAN hybrid": 0.026}, "Si core: 5/7 ring, with every atom fourfold; C core: another bonding, which relaxed from the start '5/7 ring, with every atom fourfold' (rings as seen along the line)": {"r²SCAN": 0.069, "HSE06": 0.069, "dielectric-dependent r²SCAN hybrid": 0.068}}, "agreement": "No method puts another form more than 0.005 eV/Å below r²SCAN's lowest."}, "Kohn_Sham_levels": {"about": "In eV above the perfect crystal's valence edge, as the potential at the atoms farthest from the cores places it, and at the mesh's k-points. They include the shifts from the array's strain and its fault. Where has_gap is false, bands overlap or are partly filled. bands has up to four filled and four empty ones that reach into the gap (in a magnetic cell each is one spin's), each as its lowest and highest level, its filling, and at its end nearest mid-gap its shares within 2.3 bonds of the Si core and the C core (where an even spread gives 0.11).", "r²SCAN": {"crystal's_gap": 1.72, "highest_filled_level": 1.87, "lowest_empty_level": 1.93, "has_gap": true, "sum_of_the_moments'_sizes_muB": 0.87}, "HSE06": {"crystal's_gap": 2.23, "highest_filled_level": 2.21, "lowest_empty_level": 2.45, "has_gap": true, "sum_of_the_moments'_sizes_muB": 0.84, "bands": [[0.54, 0.84, 1.0, 0.0, 0.87], [0.55, 0.86, 1.0, 0.0, 0.87], [0.84, 2.21, 1.0, 0.2, 0.06], [0.85, 2.14, 1.0, 0.1, 0.28]]}, "dielectric-dependent r²SCAN hybrid": {"crystal's_gap": 2.6, "highest_filled_level": 2.35, "lowest_empty_level": 2.82, "has_gap": true, "sum_of_the_moments'_sizes_muB": 1.03}}, "structure_in_r²SCAN": {"about": "z is along the line, and y normal to {111}. The atoms nearest to a core are given as element, x, y and z in Å from its middle, and Löwdin charge in e (less the cell's mean). Atoms count as bonded within 1.2 times the crystal's bond, and like ones that share no unlike neighbour within 1.22 times their covalent radii's sum and 1.4 bonds (1.5 if both lack a neighbour). A core is named after the element of most of its oddly bonded atoms.", "cell_ang": [[16.07, -16.3, 0.02], [16.22, 16.3, -0.01], [0.0, 0.0, 6.16]], "Si core": {"period_ang": 3.08, "in_6.16_ang_of_line": {"rings_of_3_4_5_or_7_atoms": {"5": 4, "7": 6}, "atoms_without_their_four_usual_neighbours": {"Si bonded to 2 C and 2 Si": 4}}, "shortest_and_longest_bonds_ang": {"Si–C": [1.8, 2.12], "Si–Si": [2.19, 2.35]}, "least_and_greatest_bond_angle_deg": [86, 137], "least_and_greatest_Voronoi_volume_percent_over_the_crystal's": [-11.7, 17.5], "electron's_potential_energy_around_it_over_the_far_atoms'_eV": -0.16, "atoms": ["Si 0.63 -0.80 5.73 0.58", "Si 0.63 -0.80 2.65 0.58", "Si 1.32 0.71 4.31 0.57", "Si 1.32 0.71 1.23 0.57", "C -0.99 -1.33 1.88 -0.99", "C -0.99 -1.33 4.96 -0.99", "Si -1.80 -0.46 0.27 0.96", "Si -1.80 -0.46 3.35 0.96", "C -1.65 1.65 0.07 -0.96", "C -1.65 1.65 3.15 -0.96", "C 1.02 2.47 1.48 -1.05", "C 1.02 2.47 4.56 -1.05", "Si 0.03 2.82 6.12 1.04", "Si 0.03 2.82 3.04 1.04", "C 2.06 -1.94 2.95 -1.08", "C 2.06 -1.94 6.03 -1.08", "C 3.08 0.33 4.44 -1.10", "C 3.08 0.33 1.36 -1.10", "Si 2.99 -1.48 4.49 1.13", "Si 2.99 -1.48 1.41 1.13", "Si -0.90 -3.27 4.78 1.02", "Si -0.90 -3.27 1.70 1.02", "Si -2.59 2.27 4.68 0.98", "Si -2.59 2.27 1.60 0.98"]}, "C core": {"period_ang": 6.16, "in_6.16_ang_of_line": {"rings_of_3_4_5_or_7_atoms": {"5": 3, "7": 6}, "atoms_without_their_four_usual_neighbours": {"C bonded to 1 C and 2 Si": 2, "C bonded to 2 C and 2 Si": 2}}, "shortest_and_longest_bonds_ang": {"Si–C": [1.77, 2.05], "C–C": [1.5, 1.72]}, "least_and_greatest_bond_angle_deg": [90, 131], "least_and_greatest_Voronoi_volume_percent_over_the_crystal's": [-16.5, 12.7], "electron's_potential_energy_around_it_over_the_far_atoms'_eV": 0.12, "atoms": ["C 0.10 0.14 2.77 -0.45", "C 0.23 0.40 5.36 -0.58", "C -0.13 -0.60 4.30 -0.51", "C -0.22 -0.77 1.62 -0.68", "Si -1.12 1.60 5.93 1.07", "Si 1.82 0.77 1.92 1.00", "Si -1.16 1.60 2.90 1.05", "Si -1.99 -0.54 1.37 1.13", "Si -2.01 -0.54 4.43 1.12", "Si 1.93 0.88 4.94 1.03", "C -2.03 1.25 1.34 -1.12", "C -2.10 1.25 4.44 -1.12", "Si 0.05 -2.48 4.57 1.03", "Si 0.04 -2.55 1.55 1.05", "C 2.73 0.08 0.31 -0.96", "C 2.78 0.07 3.37 -0.98", "C -2.75 -1.17 6.00 -1.12", "C -2.80 -1.17 2.92 -1.12", "C 0.95 -2.94 6.14 -1.02", "C 0.99 -3.01 3.08 -1.04", "Si 2.66 -1.95 0.10 1.00", "C 1.78 2.80 1.65 -0.99", "Si 2.68 -1.97 3.19 1.00", "C 1.85 2.87 4.73 -1.00", "C -0.88 3.42 3.03 -1.06", "C -0.88 3.42 6.10 -1.06"]}}, "notes_on_the_results": {"doubts": ["In r²SCAN this cell has little or no gap, so its energy and structure may depend on the few k-points along the line, and a hybrid's gap or moments there can be false.", "The DFT code warned of gap_may_close in HSE06 and the dielectric-dependent r²SCAN hybrid."]}, "run_times": ["r²SCAN relaxations of a clean dipole's atoms and cell, in the DFT code, 3 runs (312 atoms): 950 to 1,482 s each on 8 vCPUs (AMD EPYC).", "r²SCAN band edges of a clean dipole, in the DFT code, 2 runs (312 atoms): 97 to 116 s each on 16 vCPUs (AMD EPYC).", "r²SCAN band edges of a clean dipole, in the DFT code (312 atoms): 56 s on one H100.", "r²SCAN single point of a clean dipole, with a search for lower electronic states, in the DFT code (312 atoms): 348 s on 16 vCPUs (AMD EPYC).", "HSE06 single point of a clean dipole, with a search for lower electronic states, in the DFT code (312 atoms): 37 s on one H200.", "dielectric-dependent r²SCAN hybrid single point of a clean dipole, with a search for lower electronic states, in the DFT code (312 atoms): 42 s on one H200.", "r²SCAN relaxations of the stacking fault alone, in the DFT code (14 atoms): 22 s on 8 vCPUs (AMD EPYC).", "a search for other forms of the cores, with the learned potential PET-MAD, 3 runs (312 atoms): 428 to 742 s each on 16 vCPUs (AMD EPYC, Intel Xeon).", "r²SCAN single point of the perfect supercell, with a search for lower electronic states, in the DFT code (288 atoms): 140 s on 8 vCPUs (AMD EPYC).", "HSE06 single point of the perfect supercell, with a search for lower electronic states, in the DFT code (288 atoms): 17 s on one H100.", "dielectric-dependent r²SCAN hybrid single point of the perfect supercell, with a search for lower electronic states, in the DFT code (288 atoms): 25 s on one H200."]}